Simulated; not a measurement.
{"film": "amorphous In–Mg–Zn oxide (In:Mg:Zn = 3:1:2)", "defect": "an oxygen vacancy", "series": "Oxygen vacancies in amorphous In–Mg–Zn oxide (In:Mg:Zn = 3:1:2), from site to site", "method": "Plane-wave PAW DFT in our DFT code, at the one k-point (¼, ¼, ¼) and at the film's own fixed lattice. r²SCAN found the structures, with the middle of a smooth cutoff at 330 eV in the searches and then at 540 eV. HSE06, DD-PBE0 and HISS are single points at those structures, at 510 eV. DD-PBE0 has 1/ε∞ = 0.265 of exact exchange, by the film's calculated ε∞, and HISS is a double range-separated hybrid. An even number of electrons was relaxed without spin, and then tested for a lower magnetic state in r²SCAN, but in the hybrids only at saddles with a narrow gap. \"HSE06, relaxed\" is no single point, but has each structure converged again in HSE06. At each charge DFT relaxed starting structures about the site, and for a full shell that stayed there a learned potential proposed more. The lowest form at the site was taken, which needn't be the lowest in the cell. Where hops were searched, it then settled, step by step, into any lower minimum that it reaches with its electrons kept, either over less than 0.2 eV or, if that minimum is no hop away, by a way no higher than its lowest hop. Values are for the settled form unless they say otherwise. A vacancy lies at that O site of the perfect film which is left over when all O are matched to those by the least movement, so it can move while trapped electrons stay on some of the same metals. An ionised one often settles at another site, and its main level then includes that move. Annealing, which wasn't done, would let an ionised one find lower sites and the glass close up further about it, and so raise its levels. Where no other start held two electrons, some moved metals or an O by 1 to 3 Å to make room for them, and how fast such a form arises is unknown. A hop moves an O or H by over 1.5 Å to another site, or changes what an H is bonded to. It keeps any trapped electrons at every minimum and saddle on its way, and in r²SCAN has a barrier back of at least 0.15 eV. Its barrier is r²SCAN's highest saddle over the start, with no zero-point energy or correction for images. Where it has several, those within 0.1 eV of that one were tested too, and some lower ones, as where its prefactor is large. Its rate adds the waiting time over any of them that lengthens the wait by a quarter or more in some method. An untested one may still be the slowest. A rate is along that one way, and counts no time in any minimum but the start. A hop's end may fall further. A single hop may be undone, so these aren't the activation energies of diffusion. Climbing-image nudged elastic bands (NEBs) ran towards the likeliest neighbouring minima. A saddle was sought at each hump, and any that converged was relaxed down both sides, until saddles, or NEBs with no hump, joined the two ends, or a few rounds had run. The lowest hops found are given, with each sort of end in turn. Rates are from harmonic transition-state theory with quantum modes and no thermal expansion, times Skodje and Truhlar's tunnelling factor for a parabolic barrier. A prefactor is one saddle's rate divided by exp(−barrier/kT), so it includes the zero-point energy, which the barrier leaves out. Every method's rate has r²SCAN's prefactor, in which any other mode within 15 cm⁻¹ of zero counts as 15. The modes are the whole cell's, at the lower cutoff. Structures and charges are r²SCAN's. A metal counts as bonded to O and to H within 2.65 and 2.45 Å for In, 2.65 and 2.45 Å for Mg and 2.5 and 2.25 Å for Zn. A bond to O is broken or made if it passes that by 0.15 Å on both sides. Coordinates are in Å from the O, the vacant site, the H or the middle of two H.", "film's_making": "The film is modelled by 6 cubic and periodic cells of 162 atoms, with no surface and no hydrogen of their own. They're fully oxidised (In at +3, Mg at +2, Zn at +2), so no cation dopes them, and they have no carriers. A learned potential cooled each from a melt, at 30 K/ps from 1,900 to 700 K, at no pressure. Its cations began mixed at random, and cells so small can't show whether they would separate. 1 more of this film's cells was dropped for beginning to crystallise. r²SCAN relaxed the cells to zero pressure, though a cube keeps a shear stress, mostly of 1 to 2 GPa, and aged them: it put a vacancy (neutral, and +2) or a proton at each O, or a hydride beside each metal atom, relaxed, undid that and relaxed again, and kept forms that were over 0.04 eV lower with no O–O or metal–metal bond. A wider search can still find lower ones. A sputtered or ALD film isn't made so, and its structure may differ.", "known_errors": "A random sample of defects was repeated, across some tens of amorphous oxides of In or Sn with various other cations. At the same structures, 55 r²SCAN barriers differed in VASP by 0.04 eV (root mean square; 5% of their mean). Against the RPA at the same structures, 227 barriers differed by 14% of their mean in r²SCAN, 8% in HSE06, 7% in DD-PBE0 and 18% in HISS (root mean squares). On average r²SCAN's were 7% lower, and HISS's 7% higher. The following tests are of the same methods in amorphous In–Ga–Zn oxides, and not in this film. At 34 sites r²SCAN's search was repeated with twice the effort and another seed. Of their 50 lowest barriers, 37 stayed within 0.05 eV. The rest moved by a median of 24%, and three several-fold, mostly as the defect began in another form. At the full cutoff and with opposite finite differences, 12 hops' r²SCAN prefactors moved by 0.08 of a decade (root mean square; 20%), but the harmonic approximation itself wasn't tested. Converged again in cells eight times as large, in r²SCAN at the lower cutoff, 61 barriers moved by 0.10 eV (root mean square; 12% of their mean), and most where the defect rearranges the film widely. Nine more had saddles whose filled level lay over r²SCAN's conduction edge or within 0.3 eV of it, and at least four of those ionised. Even with their electrons kept at the defect, the nine fell by 25% on average (17% in HSE06 at those structures), and two by over 75%. ", "lab_check": "Nothing that this method gives for defects in this film has been checked against measurements. Against six measured amorphous oxides with Sn or Mg, HSE06's gaps were on average 31% too narrow, and HISS's and DD-PBE0's 12 and 15% off (root mean squares). What follows is of the same method in oxides of In, Ga and Zn alone. We found no measured barrier or rate that is known to be this defect's, so these values are unchecked. Models of films' anneals and transistors' drift that were built on like calculations have missed their tests against measurements.", "cell": {"atoms": "In36 Mg12 Zn24 O90", "side_Å": 12.77, "film's_density_g/cm³": 5.93}, "site": "cell 1, site 90 (In2MgZn), an O that was chosen at random, apart from its cell's others", "charges": [{"charge": "+2", "start": {"vacant_O_site_in_the_perfect_film,_which_isn't_the_chosen_one": {"its_metals_(and_how_many_O_each_has)": "In at 2.15 Å (5 O), In at 2.15 Å (6 O), In at 2.27 Å (7 O)", "Bader_charge_e": -1.3, "electron's_potential_energy_over_the_mean_at_O_eV": 0.43}}, "search": "26 relaxations at neighbouring places, 58 NEBs and 47 saddles", "hops": [{"hop": "the vacancy moves", "saddles_on_the_way": 2, "at_the_highest": "a rearrangement on the way", "film's_change": {"furthest_move": "O by 2.42 Å", "move_over_0.5_Å": "7 O, 1 Mg, 2 In and 3 Zn", "bonds_broken": "3 In–O, 2 Mg–O and 1 Zn–O", "bonds_made": "3 In–O, 1 Mg–O and 3 Zn–O"}, "saddle": {"its_unstable_mode_moves_most": "O", "moving_O's_metals": "In at 2.11 Å (6 O), Zn at 2.16 Å (5 O), In at 2.18 Å (5 O)", "atoms_within_3.5_Å_of_the_moving_O_xyz": "O 0.00 0.00 0.00; In -1.97 -0.31 -0.68; Zn 1.59 1.29 0.68; In 1.40 -1.48 -0.77; In -0.28 2.19 -1.54; In -0.57 -0.94 2.51; O 2.69 0.33 -0.76; O 0.79 -2.23 1.71; O -2.40 -0.05 1.82; O -1.52 0.82 -2.49; O -1.18 -1.76 -2.33; O 0.70 2.27 2.20; O -2.15 2.44 -0.03; O 1.37 2.95 -0.56; O -2.56 -2.27 -0.04", "imaginary_wavenumber_cm⁻¹": 63}, "end": {"metals_about_the_emptied_site": "In2Mg2"}, "end_over_the_start_eV": {"r²SCAN": 0.28, "HSE06": 0.06, "DD-PBE0": 0.03, "HISS": -0.21}, "barrier_eV": {"HISS": 0.07}, "barrier's_range_across_methods": {"eV": 0.38, "percent_of_their_mean": 141}, "repeats": [{"method": "Exact exchange with RPA correlation in our DFT code, on r²SCAN's orbitals, with a screening cutoff of 200 eV and at the same k-point and structures. The program warns of so coarse a mesh, but in one InGaZnO₄ cell a 2×2×2 one moved a level and two barriers by under 0.01 eV (about 1% of a barrier).", "barrier_eV": 0.36}], "zero-point_change_eV": 0.09, "rates": {"100 °C": {"prefactor_THz": 0.066, "log10_of_the_rate_per_second": {"r²SCAN": 4.8, "HSE06": 6.9, "DD-PBE0": 7.2, "HISS": 9.9}, "range_in_decades": 5.1}, "250 °C": {"prefactor_THz": 0.098, "log10_of_the_rate_per_second": {"r²SCAN": 6.7, "HSE06": 8.2, "DD-PBE0": 8.4}, "range_in_decades": 1.7}, "400 °C": {"prefactor_THz": 0.12, "log10_of_the_rate_per_second": {"r²SCAN": 7.7, "HSE06": 8.9, "DD-PBE0": 9.1}, "range_in_decades": 1.3}}, "notes": ["At the saddle, relaxing in HSE06 led to another structure, with a move of 1.0 Å, so that has no value.", "At the end, relaxing in HSE06 led to another structure, with a move of 1.0 Å, so that has no value.", "No rate is given where the highest saddle counted, with its zero-point energy, is under 2kT, or where it would pass kT/h, as the theory then fails."]}, {"hop": "the vacancy moves", "saddles_on_the_way": 3, "at_the_highest": "a rearrangement on the way", "film's_change": {"furthest_move": "O by 2.18 Å", "move_over_0.5_Å": "3 O and 1 Zn", "bonds_broken": "2 In–O and 2 Zn–O", "bonds_made": "5 In–O and 1 Zn–O"}, "saddle": {"its_unstable_mode_moves_most": "O", "moving_O's_metals": "In at 2.14 Å (5 O), In at 2.19 Å (5 O)", "atoms_within_3.5_Å_of_the_moving_O_xyz": "O 0.00 0.00 0.00; In 1.62 -0.94 -1.04; In -0.26 -1.43 1.64; O 1.08 -2.42 0.43; In -2.13 -1.33 -1.02; In 2.10 1.45 1.00; O 1.01 2.61 -0.34; In -0.19 1.56 -2.35; O 1.48 0.37 -2.66; O -2.13 -2.09 0.94; O -1.25 -0.21 2.95; O -2.03 -0.01 -2.62; O -1.65 2.59 -1.27; Zn -2.78 1.87 0.10; O 3.36 0.07 -0.16", "imaginary_wavenumber_cm⁻¹": 168}, "end": {"metals_about_the_emptied_site": "In4"}, "end_over_the_start_eV": {"r²SCAN": 0.28, "HSE06": 0.32, "DD-PBE0": 0.33, "HISS": 0.36, "HSE06, relaxed": 0.3}, "barrier_eV": {"r²SCAN": 0.53, "HSE06": 0.63, "DD-PBE0": 0.65, "HISS": 0.77, "HSE06, relaxed": 0.63}, "barrier's_range_across_methods": {"eV": 0.23, "percent_of_their_mean": 36}, "zero-point_change_eV": -0.02, "rates": {"100 °C": {"prefactor_THz": 5.3, "log10_of_the_rate_per_second": {"r²SCAN": 5.5, "HSE06": 4.2, "DD-PBE0": 4.0, "HISS": 2.4, "HSE06, relaxed": 4.2}, "range_in_decades": 3.1}, "250 °C": {"prefactor_THz": 5.2, "log10_of_the_rate_per_second": {"r²SCAN": 7.6, "HSE06": 6.6, "DD-PBE0": 6.5, "HISS": 5.3, "HSE06, relaxed": 6.6}, "range_in_decades": 2.2}, "400 °C": {"prefactor_THz": 5.2, "log10_of_the_rate_per_second": {"r²SCAN": 8.7, "HSE06": 8.0, "DD-PBE0": 7.9, "HISS": 7.0, "HSE06, relaxed": 8.0}, "range_in_decades": 1.7}}}, {"hop": "the vacancy moves", "saddles_on_the_way": 1, "film's_change": {"furthest_move": "O by 3.32 Å", "move_over_0.5_Å": "4 O, 1 Mg and 1 In", "bonds_broken": "4 In–O and 2 Mg–O", "bonds_made": "4 In–O and 1 Mg–O"}, "saddle": {"its_unstable_mode_moves_most": "O", "moving_O's_metals": "In at 1.99 Å (5 O), In at 2.11 Å (5 O), In at 2.43 Å (6 O), In at 2.48 Å (6 O)", "atoms_within_3.5_Å_of_the_moving_O_xyz": "O 0.00 0.00 0.00; In -1.97 0.28 -0.07; In 2.02 0.59 -0.07; In 0.94 -2.24 0.03; In 0.17 -0.12 2.47; O 1.82 -0.89 1.45; O 1.98 -1.10 -1.47; O -1.80 -0.63 1.98; O -1.73 1.43 -1.87; O 1.03 1.78 2.20; O 1.92 1.91 -1.68; O -0.83 -3.21 0.59; In 0.20 3.05 -1.65; O -3.18 -1.39 -0.38", "imaginary_wavenumber_cm⁻¹": 58}, "end": {"metals_about_the_emptied_site": "In3Mg"}, "end_over_the_start_eV": {"r²SCAN": -0.14, "HSE06": -0.21, "DD-PBE0": -0.22, "HISS": -0.34, "HSE06, relaxed": -0.21}, "barrier_eV": {"r²SCAN": 0.86, "HSE06": 0.82, "DD-PBE0": 0.82, "HISS": 0.78, "HSE06, relaxed": 0.82}, "barrier's_range_across_methods": {"eV": 0.08, "percent_of_their_mean": 9}, "zero-point_change_eV": 0.05, "rates": {"100 °C": {"prefactor_THz": 0.39, "log10_of_the_rate_per_second": {"r²SCAN": -0.1, "HSE06": 0.5, "DD-PBE0": 0.5, "HISS": 1.0, "HSE06, relaxed": 0.5}, "range_in_decades": 1.1}, "250 °C": {"prefactor_THz": 0.48, "log10_of_the_rate_per_second": {"r²SCAN": 3.4, "HSE06": 3.8, "DD-PBE0": 3.8, "HISS": 4.1, "HSE06, relaxed": 3.8}, "range_in_decades": 0.7}, "400 °C": {"prefactor_THz": 0.53, "log10_of_the_rate_per_second": {"r²SCAN": 5.3, "HSE06": 5.6, "DD-PBE0": 5.6, "HISS": 5.8, "HSE06, relaxed": 5.6}, "range_in_decades": 0.6}}}]}, {"charge": "0", "start": {"vacant_O_site_in_the_perfect_film": {"its_metals_(and_how_many_O_each_has)": "Zn at 1.85 Å (3 O), Mg at 2.06 Å (5 O), In at 2.08 Å (5 O), In at 2.54 Å (6 O)", "Bader_charge_e": -1.35, "electron's_potential_energy_over_the_mean_at_O_eV": -0.68}, "trapped_electrons": {"of_the_highest_filled_level": "In with 3 O has 22% (and gains 0.75 e), Zn with 3 O has 15% (and gains 0.31 e)", "closest_of_those_metals": "In–Zn at 2.64 Å, against 3.27 in the perfect film"}}, "search": "16 relaxations at neighbouring places, 13 NEBs and 18 saddles", "ionising": "It can give electrons to the conduction band. In r²SCAN the lowest such way found has its top 0.69 eV over the start. That is only an upper bound, and has no rate, since the band lies well over its true edge at this k-point.", "hops": "None with a converged saddle and its electrons trapped all the way was found within about 3.5 eV, which doesn't show that there is none.", "notes": ["The search went on past any minimum in which its electrons stayed on the same two metals, or in the same lone pair of a Sn, Sb or Ge, and counted that as its own site."]}], "note_on_the_runs": "A run of rough relaxations has up to four, with the time of all and the steps of the longest.", "run_times": ["rough r²SCAN relaxations of a search, in our DFT code, 14 runs (161 atoms): 237 to 1,124 s each on 4 vCPUs (AMD EPYC, Intel Xeon).", "rough r²SCAN bands, with their saddles and descents, in our DFT code, 71 runs (161 atoms): 164 to 7,751 s each on 4 vCPUs (AMD EPYC, Intel Xeon).", "r²SCAN saddle search and single point, in our DFT code, 5 runs (161 atoms): 248 to 439 s each on 8 vCPUs (AMD EPYC).", "single points in HSE06, DD-PBE0, HISS, with the search for lower states, in our DFT code, 6 runs (161 atoms): 37 to 44 s each on one H100.", "HSE06 saddle search and single point, in our DFT code, 3 runs (161 atoms): 28 to 54 s each on one H100.", "r²SCAN relaxation and single point, in our DFT code, 3 runs (161 atoms): 229 to 247 s each on 8 vCPUs (AMD EPYC).", "HSE06 relaxation and single point, in our DFT code, 3 runs (161 atoms): 23 to 24 s each on one H100.", "the whole cell's rough r²SCAN force constants, by finite differences, in our DFT code, 5 runs (161 atoms): 187 to 220 s each on one H100.", "single point with r²SCAN, then the RPA, in our DFT code, 2 runs (161 atoms): 92 to 93 s each on one H100.", "single points in r²SCAN, HSE06, DD-PBE0, HISS, with the search for lower states, in our DFT code, 2 runs (161 atoms): 38 to 41 s each on one H100."]}